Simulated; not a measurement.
{"formula": "SrGe2P2", "space_group": "P4_2mc", "property": "Bader charges", "method": {"name": "r²SCAN, with Bader's analysis of the density", "program": "our DFT code", "known_error": "In our tests on over 100 crystals, our DFT code's and VASP's mean charges of an element differed by 0.01 e in the median, and by about 0.3 e at most, in perchlorates, where our DFT code's match a calculation with all the electrons."}, "notes": ["A Bader charge is not an oxidation state: in a salt it's usually smaller, and in an alloy it also counts how the atoms share the space.", "Our own script averages the atoms' charges, and gives any maximum of the density on a bond between two like atoms of a non-metal or metalloid to those atoms."], "structure": {"cell": {"a": 7.532, "c": 8.321}, "sites": [["Sr", "2a", 0, 0, 0], ["Sr", "2c", 0, 0.5, 0.0297], ["Ge", "4e", 0.1655, 0.5, 0.6195], ["Ge", "4e", 0.3301, 0.5, 0.3674], ["P", "8f", 0.2302, 0.2433, 0.7603]], "relaxed_in": "r²SCAN", "starting_structure": "a guess, made by putting other elements into another crystal's structure, and relaxing or resizing it with learned potentials"}, "values": {"mean_charges_e": {"Sr": 1.5, "Ge": 0.33, "P": -1.08}, "mean_basin_volumes_Å3": {"Sr": 20.3, "Ge": 19.5, "P": 29.3}}, "ground_state": {"method": "r²SCAN", "program": "our DFT code", "energy_above_hull_meV_per_atom": 21, "magnetic_order": "none"}, "notes_on_the_results": {"notes": ["The remaining notes are on the crystal's structure and ground state.", "At its size, the gap in r²SCAN is typically 20 to 40% too narrow, by our tests, and can be under half the real one."]}, "run_times": {"this_property": ["Our DFT code, r²SCAN single point with Bader charges (20 atoms, 5×5×5 k-mesh): 43 s on 4 vCPUs (AMD EPYC)."]}}